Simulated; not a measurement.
{"subject": "Diffusion of C along the Σ19 (331)[1-10] symmetric tilt boundary of Cu (fcc)", "series": ["Solutes and the host's own atoms diffusing along the Σ19 (331)[1-10] symmetric tilt boundary of Cu (fcc), in which the moving element changes", "Diffusion of C along grain boundaries of Cu (fcc), in which the boundary changes", "Diffusion of C along the Σ19 (331)[1-10] symmetric tilt boundary of metals, in which the host changes"], "method": "Plane-wave PAW r²SCAN, at a cutoff of 450 eV, with no spin–orbit coupling, zero-point energy, tunnelling or entropy. The periodic cell has 224 sites and one defect, 10.1 Å from its images. Its size is fixed, as are the atoms at its second boundary, 11.7 Å away. The perfect crystal's cell has 108 sites, and meshes that are about as dense. A learned potential proposed the defect's forms and the hops between them, some of several atoms at once, within about 4.5 Å of the boundary. An optimiser of ours then relaxed on r²SCAN's forces the forms that might be lowest, and the forms and saddles of the lowest routes, aiming at 0.03 eV/Å, on 4 k-points and with a Gaussian smearing of 0.25 eV. Those runs had no spin. Hops in which atoms pass from site to site in a ring round the cell were left out. Each relaxed hop was traced from end to end, in steps that move no atom by more than about 1 Å, so a short one may have no points but its ends and its top. No frequencies were calculated. Each energy is a single point on 24 k-points, with a search for lower electronic states, extrapolated from a smearing of 0.15 eV. There the program solves a few k-points and interpolates to the rest, and the search's trials take a coarser mesh. The other methods are such single points on r²SCAN's deciding structures, on 24 k-points, scaled to their own volume of Cu: PBEsol (390 eV, lengths × 0.9964) and RPBE (390 eV, lengths × 1.0269). Lengths, charges and moments are r²SCAN's. A route is a chain of hops that carries C on without end, at least partly along the named direction, and its migration barrier is its highest point over that defect's lowest form. Each activation energy counts from the lowest state in its own cell, so where the boundary binds the mover it can have a higher one than the crystal and still carry more. An activation energy adds the cost of forming that defect from the lowest state of C in the same cell, with the host's atoms taken from or given to the perfect crystal. C was made to travel only as an interstitial.", "known_errors": "In random cases without a gap, a second search, twice as hard and on another potential, changed the easiest direction's value by 0.03 eV on average (2% of the mean value), and by over 0.1 eV in 4 of 32, and the other direction's by 0.02 eV on average (1% of the mean value), and by over 0.1 eV in 3 of 32. In tests, mostly of metals' grain boundaries, a new search in a cell of about twice the area changed the easiest direction's value by 0.15 eV on average (8% of the mean value), and by over 0.1 eV in 7 of 12, and the other direction's by 0.13 eV on average (6% of the mean value), and by over 0.1 eV in 3 of 11. One ordered boundary or interface at 0 K isn't a real one, which is more disordered and has many routes.", "lab_check": "This sort missed its lab check, of activation energies in metals. Differences between guests in one metal were off by 0.41 eV, or 148% of their measured size. Differences between metals' self-diffusion were off by 0.50 eV, or 54% of their measured size. Most guests' measurements are of the triple product, which includes segregation, and were compared with the route's top over the guest in the perfect crystal. The median of three of our higher-energy boundaries stood for a polycrystal. Each was taken in its easiest direction, though a real polycrystal needs the harder ones too.", "clean_boundary": {"method": "r²SCAN", "crystal": "fcc", "sigma": 19, "disorientation_deg": 26.53, "energy_J_m2": 0.893, "excess_volume_A": 0.22, "work_of_separation_J_m2": 2.73, "roomiest_hole_radius_A": 2.01, "roomiest_hole_radius_in_the_bulk_A": 1.79, "repeat_in_coincidence_cells": 2, "found_by": "A search of 4,883 trials on interatomic potentials, ranked by the learned PET-MAD, varied the grains' slide, the boundary's number of atoms and its repeat, at the crystal's composition. r²SCAN relaxed the lowest candidates, and this is the lowest of those that ended soundly, or the simplest that ties with it. Another form lies within 3% of its energy."}, "in_the_perfect_crystal": [{"defect": "C on a site", "searched": {"PET-MAD": {"starts": 5, "forms": 1}, "r²SCAN": {"forms": 1}}, "forms": [{"form": "A", "C": {"neighbours_A": {"Cu": [1.89, 1.89, 1.89, 1.89, 2.04]}, "next_atom_beyond_those_A": 2.96, "Voronoi_volume_A3": 9.7, "from_the_nearest_Cu_site_A": 1.55, "Bader_charge_e": -0.89}, "over_the_lowest_form_eV": {"r²SCAN": 0.0}}], "lowest_form_over_the_lowest_state_of_C_here_eV": {"r²SCAN": 1.0, "PBEsol": 1.09, "RPBE": 0.93}}, {"defect": "C as an interstitial", "searched": {"PET-MAD": {"starts": 19, "forms": 1, "paths": 3}, "r²SCAN": {"forms": 1, "paths": 1}}, "forms": [{"form": "A", "C": {"neighbours_A": {"Cu": [1.9, 1.91, 1.91, 1.91, 1.91, 1.91]}, "next_atom_beyond_those_A": 3.13, "Voronoi_volume_A3": 6.9, "Bader_charge_e": -1.01}, "over_the_lowest_form_eV": {"r²SCAN": 0.0}}], "lowest_form_over_the_lowest_state_of_C_here_eV": {"r²SCAN": 0.0, "PBEsol": 0.0, "RPBE": 0.0}, "main_hops": [{"hop": 1, "between_forms": ["A", "A"], "atoms_that_move_A": [["C", 2.53]], "C_at_the_top": {"neighbours_A": {"Cu": [1.78, 1.78, 2.07, 2.07, 2.08, 2.08]}, "next_atom_beyond_those_A": 2.88, "Voronoi_volume_A3": 7.6, "Bader_charge_e": -0.94}, "top_over_its_two_ends_eV": {"r²SCAN": [1.16, 1.16]}, "top_over_the_lowest_form_eV": {"r²SCAN": 1.16}}], "lowest_route_in_any_direction": {"hops_in_a_repeat": 1, "repeat_A": 2.53, "highest_hop": 1, "migration_barrier_eV": {"r²SCAN": 1.16, "PBEsol": 1.2, "RPBE": 1.06}}}], "at_the_boundary": [{"defect": "C on a site", "searched": {"PET-MAD": {"starts": 27, "forms": 14}, "r²SCAN": {"forms": 5}}, "forms": [{"form": "A", "C": {"height_A": 0.04, "neighbours_A": {"Cu": [1.99, 2.01, 2.01, 2.04, 2.04, 2.05]}, "next_atom_beyond_those_A": 3.14, "Voronoi_volume_A3": 9.6, "from_the_nearest_Cu_site_A": 1.5, "Bader_charge_e": -0.92}, "over_the_lowest_form_eV": {"r²SCAN": 0.0}}], "lowest_form_over_the_lowest_state_of_C_here_eV": {"r²SCAN": 0.92, "PBEsol": 1.01, "RPBE": 0.78}}, {"defect": "C as an interstitial", "searched": {"PET-MAD": {"starts": 85, "forms": 17, "paths": 109}, "r²SCAN": {"forms": 7, "paths": 7, "further_tops_looked_at": 3}}, "forms": [{"form": "A", "C": {"height_A": 0.12, "neighbours_A": {"Cu": [2.04, 2.07, 2.08, 2.12, 2.13, 2.14, 2.15, 2.15]}, "next_atom_beyond_those_A": 3.25, "Voronoi_volume_A3": 8.0, "Bader_charge_e": -1.03}, "over_the_lowest_form_eV": {"r²SCAN": 0.0}}, {"form": "B", "C": {"height_A": 0.01, "neighbours_A": {"Cu": [1.92, 1.95, 2.0, 2.12, 2.13, 2.2, 2.21]}, "next_atom_beyond_those_A": 3.12, "Voronoi_volume_A3": 8.7, "Bader_charge_e": -0.96}, "over_the_lowest_form_eV": {"r²SCAN": 0.37}}, {"form": "C", "C": {"height_A": 2.1, "neighbours_A": {"Cu": [1.89, 1.89, 1.9, 1.9, 1.93, 1.95]}, "next_atom_beyond_those_A": 3.09, "Voronoi_volume_A3": 7.0, "Bader_charge_e": -1.01}, "over_the_lowest_form_eV": {"r²SCAN": 0.77}}, {"form": "D", "C": {"height_A": 1.25, "neighbours_A": {"Cu": [1.87, 1.89, 1.91, 1.91, 1.96, 1.96]}, "next_atom_beyond_those_A": 3.06, "Voronoi_volume_A3": 7.1, "Bader_charge_e": -0.99}, "over_the_lowest_form_eV": {"r²SCAN": 0.92}}, {"form": "E", "C": {"height_A": 2.53, "neighbours_A": {"Cu": [1.93, 1.95, 2.02, 2.03, 2.18, 2.25, 2.26]}, "next_atom_beyond_those_A": 2.79, "Voronoi_volume_A3": 8.2, "Bader_charge_e": -0.96}, "host_atoms_well_off_their_sites": 1, "over_the_lowest_form_eV": {"r²SCAN": 1.08}}, {"form": "F", "C": {"height_A": 1.27, "neighbours_A": {"Cu": [1.89, 1.95, 1.95, 1.96, 1.97, 1.97]}, "next_atom_beyond_those_A": 2.9, "Voronoi_volume_A3": 7.9, "Bader_charge_e": -0.97}, "host_atoms_well_off_their_sites": 1, "over_the_lowest_form_eV": {"r²SCAN": 1.13}}], "lowest_form_over_the_lowest_state_of_C_here_eV": {"r²SCAN": 0.0, "PBEsol": 0.0, "RPBE": 0.0}, "main_hops": [{"hop": 1, "between_forms": ["A", "B"], "atoms_that_move_A": [["C", 1.28]], "C_at_the_top": {"height_A": 0.01, "neighbours_A": {"Cu": [1.93, 1.95, 1.98, 2.01, 2.07]}, "next_atom_beyond_those_A": 2.42, "Voronoi_volume_A3": 8.9, "Bader_charge_e": -0.93}, "top_over_its_two_ends_eV": {"r²SCAN": [0.39, 0.03]}, "top_over_the_lowest_form_eV": {"r²SCAN": 0.39}}, {"hop": 2, "between_forms": ["F", "D"], "atoms_that_move_A": [["Cu", 1.31]], "Cu_at_the_top": {"height_A": 1.0, "neighbours_A": {"C": [1.87]}, "next_atom_beyond_those_A": 2.33, "Voronoi_volume_A3": 12.2, "Bader_charge_e": 0.21}, "top_over_its_two_ends_eV": {"r²SCAN": [0.05, 0.26]}, "top_over_the_lowest_form_eV": {"r²SCAN": 1.18}}, {"hop": 3, "between_forms": ["E", "C"], "atoms_that_move_A": [["C", 1.9], ["Cu", 1.14]], "C_at_the_top": {"height_A": 2.31, "neighbours_A": {"Cu": [1.9, 1.92, 1.99, 2.13, 2.13, 2.34]}, "next_atom_beyond_those_A": 2.49, "Voronoi_volume_A3": 8.7, "Bader_charge_e": -0.92}, "top_over_its_two_ends_eV": {"r²SCAN": [0.28, 0.59]}, "top_over_the_lowest_form_eV": {"r²SCAN": 1.36}}, {"hop": 4, "between_forms": ["A", "D"], "atoms_that_move_A": [["C", 2.45]], "C_at_the_top": {"height_A": 0.69, "neighbours_A": {"Cu": [1.84, 1.85, 1.99, 1.99]}, "next_atom_beyond_those_A": 2.32, "Voronoi_volume_A3": 8.8, "Bader_charge_e": -0.91}, "top_over_its_two_ends_eV": {"r²SCAN": [1.49, 0.57]}, "top_over_the_lowest_form_eV": {"r²SCAN": 1.49}}, {"hop": 5, "between_forms": ["E", "F"], "atoms_that_move_A": [["C", 1.91]], "C_at_the_top": {"height_A": 1.82, "neighbours_A": {"Cu": [1.87, 1.87, 2.01, 2.06, 2.13]}, "next_atom_beyond_those_A": 2.41, "Voronoi_volume_A3": 8.8, "Bader_charge_e": -0.91}, "top_over_its_two_ends_eV": {"r²SCAN": [0.46, 0.41]}, "top_over_the_lowest_form_eV": {"r²SCAN": 1.54}}], "lowest_route_along_[1-10]": {"hops_in_a_repeat": 2, "repeat_A": {"[1-10]": 2.53, "[11-6]": 0.0}, "highest_hop": 1, "migration_barrier_eV": {"r²SCAN": 0.39, "PBEsol": 0.41, "RPBE": 0.32}}, "lowest_route_along_[11-6]": {"hops_in_a_repeat": 12, "repeat_A": {"[1-10]": 0.0, "[11-6]": 11.02}, "highest_hop": 5, "migration_barrier_eV": {"r²SCAN": 1.54, "PBEsol": 1.59, "RPBE": 1.29}}}], "result": {"in the perfect crystal": {"carried_in_r²SCAN_by": "C as an interstitial", "activation_energy_eV": {"r²SCAN": 1.16, "PBEsol": 1.2, "RPBE": 1.06}}, "along [1-10]": {"carried_in_r²SCAN_by": "C as an interstitial", "activation_energy_eV": {"r²SCAN": 0.39, "PBEsol": 0.41, "RPBE": 0.32}}, "along [11-6]": {"carried_in_r²SCAN_by": "C as an interstitial", "activation_energy_eV": {"r²SCAN": 1.54, "PBEsol": 1.59, "RPBE": 1.29}}, "segregation_energy_eV_negative_if_bound": {"r²SCAN": -0.95, "PBEsol": -0.98, "RPBE": -0.63}, "easiest_top_over_the_lowest_state_in_the_perfect_crystal_eV": {"r²SCAN": -0.55, "PBEsol": -0.57, "RPBE": -0.32}, "easiest_direction_less_the_perfect_crystal_eV": {"r²SCAN": -0.76, "PBEsol": -0.79, "RPBE": -0.74}, "agreement": "The methods agree on the sign. In r²SCAN, PBEsol and RPBE the activation energy is lower along the boundary. They span 0.05 eV, or 6% of the largest.", "with_the_segregation_energy_counted": {"about": "That difference plus the segregation energy is the change in the activation energy of the flux of C, while it's dilute and in equilibrium with the perfect crystal. A strongly bound one soon fills its sites, and then gains less.", "easiest_direction_less_the_perfect_crystal_eV": {"r²SCAN": -1.71, "PBEsol": -1.77, "RPBE": -1.38}, "agreement": "The methods agree on the sign. In r²SCAN, PBEsol and RPBE that flux has a lower activation energy along the boundary. They span 0.39 eV, or 22% of the largest."}, "log10_rates": {"about": "The common logarithm of (kT/h) exp(−E/kT), per second, with that activation energy as E. The prefactor is assumed, and entropies and correlation are left out, so it may be off by a few powers of ten.", "at_100_C": {"easiest direction": {"r²SCAN": 7.6, "PBEsol": 7.4, "RPBE": 8.6, "spread": 1.2}, "perfect crystal": {"r²SCAN": -2.8, "PBEsol": -3.3, "RPBE": -1.4, "spread": 1.9}}, "at_400_C": {"easiest direction": {"r²SCAN": 10.2, "PBEsol": 10.1, "RPBE": 10.8, "spread": 0.7}, "perfect crystal": {"r²SCAN": 4.5, "PBEsol": 4.2, "RPBE": 5.2, "spread": 1.0}}}}, "structures": {"of": "C as an interstitial, at the boundary, relaxed in r²SCAN", "cell_A": [[10.1135, 0.0, 0.0], [5.0567, 11.0209, 0.0], [0.0, 0.0, 23.4153]], "boundary_at_z_A": 11.71, "symbols": "Cu Cu Cu Cu Cu Cu Cu Cu Cu Cu Cu Cu Cu Cu Cu Cu Cu Cu Cu Cu Cu Cu Cu Cu Cu Cu Cu Cu Cu Cu Cu Cu Cu Cu Cu Cu Cu Cu Cu Cu Cu Cu Cu Cu Cu Cu Cu Cu Cu Cu Cu Cu Cu Cu Cu Cu Cu Cu Cu Cu Cu Cu Cu Cu Cu Cu Cu Cu Cu Cu Cu Cu Cu Cu Cu Cu Cu Cu Cu Cu Cu Cu Cu Cu Cu Cu Cu Cu Cu Cu Cu Cu Cu Cu Cu Cu Cu Cu Cu Cu Cu Cu Cu Cu Cu Cu Cu Cu Cu Cu Cu Cu Cu Cu Cu Cu Cu Cu Cu Cu Cu Cu Cu Cu Cu Cu Cu Cu Cu Cu Cu Cu Cu Cu Cu Cu Cu Cu Cu Cu Cu Cu Cu Cu Cu Cu Cu Cu Cu Cu Cu Cu Cu Cu Cu Cu Cu Cu Cu Cu Cu Cu Cu Cu Cu Cu Cu Cu Cu Cu Cu Cu Cu Cu Cu Cu Cu Cu Cu Cu Cu Cu Cu Cu Cu Cu Cu Cu Cu Cu Cu Cu Cu Cu Cu Cu Cu Cu Cu Cu Cu Cu Cu Cu Cu Cu Cu Cu Cu Cu Cu Cu Cu Cu Cu Cu Cu Cu Cu Cu Cu Cu Cu Cu C", "lowest_form_A": [[1.26, 10.59, 0.04], [1.26, 7.37, 0.92], [0.0, 1.46, 1.1], [1.26, 3.48, 1.74], [0.0, 9.27, 1.76], [0.0, 3.76, 21.65], [1.26, 8.99, 21.68], [0.0, 6.97, 22.31], [1.26, 1.86, 22.49], [1.26, 5.08, 23.37], [3.79, 10.59, 0.04], [3.79, 7.37, 0.92], [2.53, 1.46, 1.1], [3.79, 3.48, 1.74], [2.53, 9.27, 1.76], [2.53, 3.76, 21.65], [3.79, 8.99, 21.68], [2.53, 6.97, 22.31], [3.79, 1.86, 22.49], [3.79, 5.08, 23.37], [6.32, 10.59, 0.04], [6.32, 7.37, 0.92], [5.06, 1.46, 1.1], [6.32, 3.48, 1.74], [5.06, 9.27, 1.76], [5.06, 3.76, 21.65], [6.32, 8.99, 21.68], [5.06, 6.97, 22.31], [6.32, 1.86, 22.49], [6.32, 5.08, 23.37], [8.85, 10.59, 0.04], [8.85, 7.37, 0.92], [7.58, 1.46, 1.1], [8.85, 3.48, 1.74], [7.58, 9.27, 1.76], [7.58, 3.76, 21.65], [8.85, 8.99, 21.68], [7.58, 6.97, 22.31], [8.85, 1.86, 22.49], [8.85, 5.08, 23.37], [-0.0, 5.63, 2.31], [1.26, 0.13, 2.71], [1.26, 7.7, 3.34], [-0.0, 2.15, 3.48], [1.26, 4.25, 4.11], [-0.0, 9.7, 4.28], [-0.0, 6.26, 4.92], [1.26, 0.69, 5.14], [-0.0, 2.76, 5.84], [1.26, 8.27, 5.85], [1.27, 4.82, 6.56], [-0.0, 10.27, 6.79], [-0.0, 6.84, 7.42], [1.27, 1.27, 7.57], [-0.0, 3.36, 8.19], [1.26, 8.82, 8.37], [1.26, 5.39, 8.99], [-0.0, 10.9, 9.39], [-0.0, 7.25, 9.97], [1.27, 2.03, 9.95], [-0.0, 4.05, 10.58], [1.26, 9.17, 10.78], [1.26, 5.92, 11.68], [1.27, 0.47, 11.78], [1.28, 3.57, 12.6], [0.0, 9.55, 12.81], [1.27, 7.53, 13.44], [0.0, 1.72, 13.57], [0.0, 5.36, 14.0], [1.26, 10.86, 14.44], [1.27, 3.32, 15.06], [0.0, 8.84, 15.19], [1.26, 6.75, 15.82], [0.0, 1.31, 16.01], [0.0, 4.75, 16.64], [1.26, 10.31, 16.86], [0.0, 8.25, 17.56], [1.26, 2.75, 17.57], [1.26, 6.2, 18.27], [0.0, 0.74, 18.5], [0.0, 4.18, 19.14], [1.26, 9.75, 19.3], [0.0, 7.66, 19.93], [1.26, 2.19, 20.08], [1.26, 5.64, 20.7], [0.0, 0.12, 21.11], [2.53, 5.63, 2.31], [3.79, 0.13, 2.72], [3.79, 7.7, 3.34], [2.53, 2.16, 3.48], [3.79, 4.25, 4.11], [2.53, 9.69, 4.28], [2.53, 6.26, 4.92], [3.79, 0.69, 5.15], [2.53, 2.76, 5.84], [3.79, 8.27, 5.85], [3.79, 4.82, 6.56], [2.52, 10.27, 6.79], [2.53, 6.84, 7.42], [3.79, 1.27, 7.59], [2.53, 3.36, 8.22], [3.79, 8.82, 8.37], [3.8, 5.4, 8.98], [2.52, 10.9, 9.38], [2.53, 7.26, 9.96], [3.8, 2.02, 9.96], [2.56, 4.07, 10.59], [3.79, 9.2, 10.78], [3.79, 5.93, 11.67], [3.8, 0.43, 11.75], [3.8, 3.63, 12.63], [2.54, 9.57, 12.81], [3.79, 7.53, 13.44], [2.57, 1.72, 13.54], [2.52, 5.36, 13.99], [3.79, 10.86, 14.45], [3.8, 3.32, 15.06], [2.53, 8.84, 15.19], [3.79, 6.75, 15.82], [2.53, 1.31, 16.01], [2.53, 4.75, 16.64], [3.79, 10.31, 16.87], [2.53, 8.25, 17.56], [3.79, 2.75, 17.57], [3.79, 6.19, 18.27], [2.53, 0.74, 18.5], [2.53, 4.18, 19.14], [3.79, 9.75, 19.3], [2.53, 7.66, 19.93], [3.79, 2.18, 20.08], [3.79, 5.64, 20.7], [2.53, 0.12, 21.1], [5.06, 5.63, 2.31], [6.32, 0.13, 2.72], [6.32, 7.7, 3.34], [5.06, 2.16, 3.48], [6.32, 4.25, 4.11], [5.06, 9.69, 4.28], [5.06, 6.26, 4.92], [6.32, 0.69, 5.15], [5.06, 2.76, 5.86], [6.32, 8.27, 5.85], [6.32, 4.82, 6.56], [5.06, 10.27, 6.78], [5.06, 6.84, 7.42], [6.32, 1.27, 7.59], [5.06, 3.36, 8.22], [6.32, 8.82, 8.37], [6.31, 5.4, 8.98], [5.06, 10.87, 9.32], [5.06, 7.27, 9.96], [6.31, 2.02, 9.96], [5.05, 4.05, 10.6], [6.32, 9.2, 10.78], [6.31, 5.93, 11.67], [6.32, 0.43, 11.75], [6.32, 3.64, 12.63], [5.06, 9.56, 12.82], [6.32, 7.53, 13.44], [5.06, 1.73, 13.49], [5.06, 5.38, 14.02], [6.33, 10.86, 14.46], [6.32, 3.32, 15.06], [5.06, 8.84, 15.2], [6.33, 6.75, 15.82], [5.06, 1.31, 16.0], [5.06, 4.75, 16.64], [6.32, 10.31, 16.87], [5.06, 8.25, 17.56], [6.32, 2.75, 17.57], [6.32, 6.19, 18.27], [5.06, 0.74, 18.5], [5.06, 4.18, 19.14], [6.32, 9.75, 19.3], [5.06, 7.66, 19.93], [6.32, 2.19, 20.08], [6.32, 5.64, 20.7], [5.06, 0.12, 21.1], [7.58, 5.63, 2.31], [8.85, 0.13, 2.71], [8.85, 7.7, 3.34], [7.58, 2.16, 3.48], [8.85, 4.25, 4.11], [7.58, 9.69, 4.28], [7.58, 6.26, 4.92], [8.85, 0.69, 5.14], [7.58, 2.76, 5.84], [8.85, 8.26, 5.85], [8.85, 4.82, 6.55], [7.59, 10.27, 6.79], [7.58, 6.84, 7.42], [8.84, 1.27, 7.57], [7.58, 3.36, 8.22], [8.85, 8.82, 8.37], [8.85, 5.39, 8.99], [7.59, 10.9, 9.38], [7.58, 7.26, 9.96], [8.84, 2.03, 9.95], [7.55, 4.07, 10.59], [8.85, 9.17, 10.78], [8.84, 5.92, 11.68], [8.85, 0.47, 11.78], [8.84, 3.57, 12.6], [7.58, 9.57, 12.8], [8.85, 7.53, 13.44], [7.55, 1.73, 13.54], [7.6, 5.36, 14.0], [8.86, 10.86, 14.44], [8.85, 3.32, 15.06], [7.59, 8.84, 15.19], [8.85, 6.75, 15.82], [7.59, 1.31, 16.01], [7.58, 4.75, 16.64], [8.85, 10.31, 16.86], [7.59, 8.25, 17.56], [8.85, 2.75, 17.57], [8.85, 6.2, 18.27], [7.59, 0.74, 18.5], [7.58, 4.18, 19.14], [8.85, 9.75, 19.3], [7.58, 7.66, 19.93], [8.85, 2.19, 20.08], [8.85, 5.64, 20.7], [7.59, 0.12, 21.1], [0.0, 2.18, 11.58]], "top_of_the_easiest_route_A": [[1.26, 10.59, 0.04], [1.26, 7.37, 0.92], [0.0, 1.46, 1.1], [1.26, 3.48, 1.74], [0.0, 9.27, 1.76], [0.0, 3.76, 21.65], [1.26, 8.99, 21.68], [0.0, 6.97, 22.31], [1.26, 1.86, 22.49], [1.26, 5.08, 23.37], [3.79, 10.59, 0.04], [3.79, 7.37, 0.92], [2.53, 1.46, 1.1], [3.79, 3.48, 1.74], [2.53, 9.27, 1.76], [2.53, 3.76, 21.65], [3.79, 8.99, 21.68], [2.53, 6.97, 22.31], [3.79, 1.86, 22.49], [3.79, 5.08, 23.37], [6.32, 10.59, 0.04], [6.32, 7.37, 0.92], [5.06, 1.46, 1.1], [6.32, 3.48, 1.74], [5.06, 9.27, 1.76], [5.06, 3.76, 21.65], [6.32, 8.99, 21.68], [5.06, 6.97, 22.31], [6.32, 1.86, 22.49], [6.32, 5.08, 23.37], [8.85, 10.59, 0.04], [8.85, 7.37, 0.92], [7.58, 1.46, 1.1], [8.85, 3.48, 1.74], [7.58, 9.27, 1.76], [7.58, 3.76, 21.65], [8.85, 8.99, 21.68], [7.58, 6.97, 22.31], [8.85, 1.86, 22.49], [8.85, 5.08, 23.37], [-0.0, 5.63, 2.31], [1.26, 0.12, 2.71], [1.26, 7.68, 3.34], [0.0, 2.15, 3.48], [1.27, 4.23, 4.11], [0.0, 9.68, 4.28], [0.0, 6.24, 4.92], [1.27, 0.67, 5.12], [0.0, 2.74, 5.84], [1.26, 8.24, 5.85], [1.27, 4.79, 6.56], [0.0, 10.25, 6.77], [0.01, 6.79, 7.42], [1.27, 1.23, 7.52], [0.0, 3.32, 8.21], [1.27, 8.81, 8.35], [1.27, 5.33, 9.03], [0.01, 10.85, 9.38], [-0.0, 7.24, 9.9], [1.29, 1.93, 9.84], [0.02, 3.93, 10.67], [1.26, 9.12, 10.79], [1.26, 6.0, 11.62], [1.25, 0.4, 11.7], [1.3, 3.88, 12.78], [-0.01, 9.54, 12.81], [1.26, 7.53, 13.46], [-0.01, 1.81, 13.42], [-0.02, 5.46, 14.12], [1.26, 10.91, 14.4], [1.26, 3.34, 15.12], [-0.01, 8.89, 15.19], [1.26, 6.82, 15.88], [-0.01, 1.34, 15.97], [-0.01, 4.79, 16.66], [1.26, 10.35, 16.84], [-0.01, 8.3, 17.57], [1.26, 2.76, 17.57], [1.26, 6.23, 18.29], [-0.0, 0.76, 18.49], [-0.0, 4.19, 19.14], [1.26, 9.77, 19.3], [-0.0, 7.68, 19.94], [1.26, 2.19, 20.08], [1.26, 5.64, 20.7], [-0.0, 0.12, 21.1], [2.53, 5.62, 2.31], [3.79, 0.12, 2.72], [3.79, 7.68, 3.34], [2.53, 2.15, 3.48], [3.8, 4.23, 4.11], [2.53, 9.68, 4.28], [2.53, 6.24, 4.92], [3.79, 0.68, 5.13], [2.53, 2.74, 5.84], [3.79, 8.23, 5.85], [3.8, 4.79, 6.56], [2.53, 10.25, 6.77], [2.53, 6.79, 7.42], [3.79, 1.23, 7.57], [2.54, 3.32, 8.21], [3.79, 8.8, 8.34], [3.78, 5.32, 9.02], [2.53, 10.86, 9.38], [2.53, 7.25, 9.9], [3.83, 1.97, 9.93], [2.54, 3.96, 10.66], [3.79, 9.13, 10.78], [3.78, 5.96, 11.64], [3.81, 0.39, 11.72], [3.84, 3.77, 12.71], [2.52, 9.54, 12.81], [3.8, 7.54, 13.45], [2.52, 1.81, 13.39], [2.54, 5.46, 14.13], [3.79, 10.92, 14.39], [3.78, 3.33, 15.07], [2.53, 8.89, 15.19], [3.8, 6.82, 15.87], [2.52, 1.34, 15.97], [2.53, 4.79, 16.66], [3.79, 10.35, 16.84], [2.53, 8.3, 17.58], [3.79, 2.76, 17.56], [3.79, 6.22, 18.29], [2.53, 0.76, 18.49], [2.53, 4.19, 19.14], [3.79, 9.77, 19.3], [2.53, 7.68, 19.94], [3.79, 2.19, 20.08], [3.79, 5.64, 20.7], [2.53, 0.12, 21.1], [5.06, 5.62, 2.31], [6.32, 0.12, 2.72], [6.32, 7.68, 3.34], [5.06, 2.15, 3.48], [6.32, 4.23, 4.12], [5.06, 9.67, 4.28], [5.06, 6.24, 4.92], [6.32, 0.68, 5.14], [5.06, 2.73, 5.85], [6.32, 8.23, 5.85], [6.32, 4.79, 6.56], [5.06, 10.24, 6.76], [5.05, 6.79, 7.42], [6.32, 1.24, 7.58], [5.07, 3.33, 8.22], [6.32, 8.79, 8.34], [6.32, 5.34, 9.0], [5.05, 10.82, 9.33], [5.06, 7.23, 9.91], [6.33, 1.98, 9.97], [5.06, 4.0, 10.63], [6.32, 9.12, 10.77], [6.32, 5.95, 11.65], [6.31, 0.4, 11.75], [6.32, 3.72, 12.68], [5.06, 9.56, 12.8], [6.32, 7.54, 13.45], [5.05, 1.78, 13.44], [5.07, 5.44, 14.09], [6.32, 10.92, 14.4], [6.31, 3.33, 15.06], [5.06, 8.9, 15.19], [6.32, 6.82, 15.85], [5.05, 1.34, 15.97], [5.05, 4.78, 16.64], [6.32, 10.35, 16.84], [5.06, 8.3, 17.57], [6.32, 2.76, 17.56], [6.32, 6.22, 18.28], [5.05, 0.76, 18.49], [5.06, 4.19, 19.13], [6.32, 9.77, 19.3], [5.06, 7.68, 19.94], [6.32, 2.19, 20.07], [6.32, 5.64, 20.7], [5.06, 0.12, 21.11], [7.58, 5.62, 2.31], [8.85, 0.12, 2.71], [8.85, 7.68, 3.34], [7.59, 2.15, 3.48], [8.85, 4.23, 4.11], [7.58, 9.67, 4.28], [7.59, 6.24, 4.92], [8.85, 0.68, 5.13], [7.59, 2.73, 5.85], [8.85, 8.23, 5.85], [8.85, 4.79, 6.57], [7.59, 10.23, 6.76], [7.6, 6.79, 7.43], [8.85, 1.23, 7.56], [7.59, 3.33, 8.22], [8.85, 8.79, 8.35], [8.88, 5.32, 9.03], [7.6, 10.83, 9.35], [7.58, 7.23, 9.91], [8.83, 1.96, 9.92], [7.58, 4.0, 10.63], [8.84, 9.12, 10.78], [8.86, 5.95, 11.64], [8.8, 0.39, 11.74], [8.81, 3.76, 12.71], [7.57, 9.56, 12.79], [8.84, 7.54, 13.44], [7.57, 1.78, 13.46], [7.58, 5.43, 14.08], [8.84, 10.93, 14.38], [8.85, 3.33, 15.08], [7.58, 8.9, 15.18], [8.84, 6.82, 15.86], [7.58, 1.33, 15.98], [7.58, 4.78, 16.64], [8.85, 10.35, 16.84], [7.58, 8.3, 17.57], [8.85, 2.76, 17.57], [8.84, 6.23, 18.29], [7.58, 0.76, 18.49], [7.58, 4.19, 19.13], [8.85, 9.77, 19.3], [7.58, 7.68, 19.94], [8.85, 2.19, 20.08], [8.85, 5.64, 20.7], [7.58, 0.12, 21.1], [0.87, 2.34, 11.7]]}, "run_times": ["search for forms and paths on the learned potential PET-MAD, 11 runs (108 to 225 atoms): 1 to 369 s each on 8 vCPUs (AMD EPYC, AMD EPYC 9755, Intel Xeon).", "search for forms and paths on the learned potential PET-MAD, 2 runs (224 to 225 atoms): 34 to 3,980 s each on 16 vCPUs (AMD EPYC, AMD EPYC 9755).", "force constants on the learned potential PET-MAD, from which DFT's optimiser starts, 9 runs (224 to 225 atoms): 68 to 331 s each on 8 vCPUs (AMD EPYC, AMD EPYC 9755, Intel Xeon).", "r²SCAN relaxations of forms, paths and saddles in the DFT code, 10 runs (224 to 225 atoms): 12 to 136 s each on one H100.", "r²SCAN single point, with a search for lower electronic states, in the DFT code, 15 runs (108 to 225 atoms): 36 to 76 s each on one H100.", "PBEsol stresses of the perfect crystal, for its lattice, in the DFT code (1 atoms): 4 s on 16 vCPUs (AMD EPYC).", "PBEsol single point, with a search for lower electronic states, in the DFT code, 5 runs (224 to 225 atoms): 36 to 61 s each on one H100.", "RPBE stresses of the perfect crystal, for its lattice, in the DFT code (1 atoms): 5 s on 16 vCPUs (AMD EPYC).", "RPBE single point, with a search for lower electronic states, in the DFT code, 5 runs (224 to 225 atoms): 36 to 38 s each on one H100.", "r²SCAN single point, with a search for lower electronic states, in the DFT code (224 atoms): 56 s on one H200.", "PBEsol single point, with a search for lower electronic states, in the DFT code (224 atoms): 616 s on 32 vCPUs (AMD EPYC).", "RPBE single point, with a search for lower electronic states, in the DFT code (224 atoms): 578 s on 32 vCPUs (AMD EPYC).", "r²SCAN relaxations of forms, paths and saddles in the DFT code, 3 runs (108 to 109 atoms): 204 to 756 s each on 8 vCPUs (AMD EPYC, Intel Xeon).", "PBEsol single point, with a search for lower electronic states, in the DFT code, 4 runs (108 to 109 atoms): 364 to 705 s each on 8 vCPUs (AMD EPYC, AMD EPYC 9755, Intel Xeon).", "RPBE single point, with a search for lower electronic states, in the DFT code, 4 runs (108 to 109 atoms): 389 to 786 s each on 8 vCPUs (AMD EPYC, AMD EPYC 9755).", "r²SCAN single point, with a search for lower electronic states, in the DFT code (108 atoms): 371 s on 16 vCPUs (AMD EPYC)."]}